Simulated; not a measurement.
{"material": "Fm-3m Pt(111) on R-3m Bi₂Te₃(0001)", "family": "metals on semiconductors and insulators", "design": {"substrate": "Bi2Te3", "film": "Pt", "fit": 1}, "method": "One abrupt interface between two stoichiometric slabs in vacuum, at 0 K, with the film strained to the substrate. Indices are on the axes of each space group's standard setting. Each crystal was relaxed beforehand in r²SCAN+rVV10 in VASP. The learned potential PET-MAD ranked its faces and endings, and with D3 chose the arrangement, and but for magnetic metals and some other magnets set the film's thinning and inner displacements and each slab's far face, which DFT holds as they are. r²SCAN+rVV10 in our DFT code (PAW, 480 eV, dipole correction) relaxed up to 6 Å on each side of the interface, and the same atoms of each slab alone, for up to three pairs of endings. The values are those of the pair with the highest work of separation less the cost of its two cuts, which is the potential's less what the bare slabs gain in DFT. Band edges are those of the unstrained bulk crystals in HSE06, plus any spin–orbit shift, lined up by the atoms' potentials in each slab's middle, and followed to the interface along any field there. The spin–orbit shifts of Bi₂Te₃ are HSE06's own, on that build. They're how far the whole zone's edges move, against the mean potential, when the coupling is turned on.", "check_against_measurements": {"summary": "The barriers were compared with published measurements on 249 pairs, whatever face was measured and with a pair's two barriers related by its measured gap, and were 0.45 eV off for electrons and 0.53 for holes (root mean square), with the largest misses on wide gaps. Their differences between two substrates under one metal beat predicting none, though for electrons only narrowly without the gaps of over 5 eV, but those between two metals on one substrate didn't: they were 0.44 eV off against 0.38, though 70% of those measured at 0.2 eV or more had the right sign. The works were compared with those of 62 pairs, mostly from liquid drops on ceramics or glass and then raised by 28% (the median by which the solid metals' calculated surface energies exceed their liquids' measured surface tensions), and were 0.76 J/m² too high on average, most of all on nitrides, SiC and diamond, and their differences were worse than predicting none (1.04 against 0.54 J/m²). The dipole is unchecked. Where two metals' barriers were calculated to differ by 0.65 eV or more, the measured difference was typically a third of that, so a ranking of metals is the calculation's, and may not hold in real contacts. The 25 electron barriers that were calculated at 0.6 eV or less, with 1.5 eV or more for holes, were 0.5 eV too low on average. About a fifth of the library was added after this comparison: most of its magnets, ordered alloys and semimetals, every crystal of over 24 atoms, and those with Pr, Nd or a noble gas. Eleven electron barriers with those metals, seven of them Cr's, were then 0.77 eV off, or 0.43 without Cr on BN, which was 2.2 eV too low. Three more were stopped unfinished.", "properties": {"electron barrier": {"bar": "missed, with an error in a change of substrate of 0.63 eV, against a bar of 0.40 and 1.31 for predicting no change", "least_change_taken_as_resolved": "0.65 eV"}, "hole barrier": {"bar": "missed, with an error in a change of substrate of 0.80 eV, against a bar of 0.40 and 1.71 for predicting no change", "least_change_taken_as_resolved": "0.8 eV"}}, "failed": {"a barrier's change between two metals on one substrate": "an error of 0.44 eV, against a bar of 0.40 and 0.38 for predicting no change", "work of separation": "an error in a change of 1.04 J/m², against a bar of 0.45 and 0.54 for predicting no change"}}, "known_limit": "Against measurements of liquid metals on crystals with a gap, this method's works of separation did worse than predicting no change. They are those of ideal, clean faces, and can be many times the measured ones, above all on diamond, SiC and nitrides. Our DFT code often warns that a k-mesh, which is shifted off Γ, lacks the crystal's symmetry. For 107 bulk crystals with that warning, the HSE06 gaps were within 0.1 eV of VASP's. Its effect on the slabs is untested.", "warnings": ["Nothing tests how far the two crystals would react in time, or whether this interface could be grown. Other faces, endings or oxygen contents can give very different values."], "caution": "Some of these results are doubtful; see the notes after them.", "substrate": {"formula": "Bi2Te3", "space_group": "R-3m", "lattice_lengths_A": [4.393, 4.393, 31.582], "face": "(0001)", "cells_in_the_ending": 1, "outer_planes_before_relaxing": "Te, Bi at 1.7 Å", "on_the_relaxed_bare_face": "each element's outermost atom lies at a depth of 0.0 Å for Te and 1.7 Å for Bi", "hse06_gap_eV": 0.08, "r2scan_rvv10_gap_without_spin_orbit_coupling_eV": 0.72, "spin_orbit_coupling_included": true, "bare_ionisation_energy_eV": 5.3, "bare_electron_affinity_eV": 5.21}, "film": {"formula": "Pt", "space_group": "Fm-3m", "lattice_lengths_A": [3.935, 3.935, 3.935], "face": "(111)", "cells_in_the_ending": 1, "outer_planes_before_relaxing": "Pt, Pt at 2.3 Å", "note": "The lattice lengths are the unstrained crystal's, and the bare levels the strained film's.", "bare_work_function_eV": 5.74}, "fit": "7 cells of Pt(111) on 3 of Bi₂Te₃(0001), with [2-31] along [10-10], in 50.1 Å² and 87 atoms; the film is strained by +3.4% and +3.4% in the plane and −3.9% along its normal", "values": {"electron_barrier_eV": null, "hole_barrier_eV": null, "work_of_separation_J_per_m2": 1.59, "shortest_distance_across_A": 2.52, "interface_dipole_eV": null}, "standard_errors": {"electron_barrier_eV": null, "hole_barrier_eV": null, "interface_dipole_eV": null}, "definitions": {"electron_barrier_eV": "The substrate's conduction edge less the Fermi level.", "hole_barrier_eV": "The Fermi level less the substrate's valence edge.", "work_of_separation_J_per_m2": "The energy to part the interface into two relaxed slabs, with the film still strained.", "shortest_distance_across_A": "The shortest distance between an atom of the substrate and one of the film.", "interface_dipole_eV": "How far joining raises the film's levels against the substrate's, from where a common vacuum level puts them.", "standard_errors": "Rough allowances for tied endings, a field in a slab, charge in r²SCAN's bands or a semimetal's gap on the k-mesh. They aren't statistical, and leave out the method's own error."}, "search": ["the learned potential PET-MAD, with D3's dispersion, relaxed 32 placings, and has a work of separation of 1.59 J/m² for this one", "Bi₂Te₃ ends, before relaxing and in one cell of its face, in Te, Bi at 1.7 Å"], "other_endings": [], "bonding": "shortest distance across 2.52 Å (Pt–Te, the film's atom first); contacts within 1.17 times their covalent radii and 0.7 Å of both atoms' shortest: Pt–Te 14.0 per nm² at 2.52–2.69 Å", "structure": {"cell_A": [[0.0, 7.609, 0.0], [-6.59, -3.805, 0.0], [0.0, 0.0, 56.0]], "symbols": "Te Bi Te Bi Te Te Bi Te Bi Te Te Bi Te Bi Te Te Bi Te Bi Te Te Bi Te Bi Te Te Bi Te Bi Te Te Bi Te Bi Te Te Bi Te Bi Te Te Bi Te Bi Te Pt Pt Pt Pt Pt Pt Pt Pt Pt Pt Pt Pt Pt Pt Pt Pt Pt Pt Pt Pt Pt Pt Pt Pt Pt Pt Pt Pt Pt Pt Pt Pt Pt Pt Pt Pt Pt Pt Pt Pt Pt Pt", "substrate_atoms": 45, "positions_from_the_learned_potential_A": [[-4.39, 0.0, 7.11], [-2.19, 1.27, 8.82], [-4.39, 2.54, 10.88], [-4.39, 0.0, 12.92], [-2.2, 1.27, 14.64], [-4.39, 2.54, 17.65], [-2.2, 3.8, 19.37], [-2.2, 1.27, 21.41], [-4.39, 2.54, 23.45], [-2.2, 3.8, 25.17], [-2.2, 1.27, 28.18], [-4.39, 2.54, 29.9], [-4.41, 0.06, 31.97], [-2.14, 1.23, 33.96], [-4.4, 2.53, 35.46], [-6.58, -3.8, 7.11], [-4.39, -2.53, 8.82], [-6.59, -1.26, 10.88], [-6.59, -3.8, 12.92], [-4.39, -2.54, 14.64], [-6.59, -1.27, 17.65], [-4.39, -0.0, 19.37], [-4.39, -2.54, 21.41], [-6.59, -1.27, 23.45], [-4.39, -0.0, 25.17], [-4.39, -2.54, 28.18], [-0.0, 2.54, 29.9], [-6.54, 3.79, 31.97], [-4.4, -2.46, 33.97], [-0.01, 2.54, 35.92], [-2.19, 3.81, 7.11], [-6.58, 1.27, 8.82], [-2.19, -1.26, 10.88], [-2.2, 3.8, 12.92], [-0.0, 5.07, 14.64], [-2.2, -1.27, 17.65], [-0.0, -0.0, 19.37], [-0.0, 5.07, 21.41], [-2.2, -1.27, 23.45], [-0.0, -0.0, 25.17], [-6.59, 1.27, 28.18], [-2.2, -1.27, 29.9], [-2.25, 3.77, 31.97], [-0.08, 5.03, 33.96], [-2.2, -1.26, 35.93], [-1.9, 4.72, 48.89], [-3.15, 3.63, 46.69], [-0.64, 5.81, 44.54], [-1.89, 4.72, 42.38], [-3.14, 3.63, 40.19], [-3.5, 5.24, 37.99], [-5.67, 1.46, 48.89], [-0.33, 4.18, 46.69], [-4.41, 2.55, 44.54], [-5.66, 1.46, 42.37], [-0.32, 4.19, 40.2], [-0.6, 5.79, 37.99], [-0.02, 2.54, 48.89], [-1.27, 1.46, 46.69], [-5.35, -0.17, 44.54], [-0.01, 2.55, 42.37], [-1.28, 1.46, 40.2], [-1.63, 3.11, 37.98], [-2.85, 2.0, 48.89], [-4.1, 0.92, 46.69], [-1.58, 3.09, 44.54], [-2.84, 2.0, 42.37], [-4.1, 0.91, 40.19], [-4.4, 2.55, 38.0], [-3.79, -0.72, 48.89], [-5.04, -1.8, 46.69], [-2.52, 0.37, 44.54], [-3.78, -0.71, 42.38], [-5.03, -1.81, 40.2], [-5.31, -0.14, 37.98], [-4.73, 4.17, 48.89], [-5.98, 3.09, 46.69], [-3.46, 5.26, 44.54], [-4.72, 4.18, 42.37], [-5.98, 3.1, 40.19], [-6.29, -2.94, 37.99], [-0.96, -0.17, 48.89], [-2.21, -1.26, 46.69], [-6.29, -2.89, 44.54], [-0.95, -0.17, 42.38], [-2.21, -1.26, 40.22], [-2.53, 0.41, 37.99]], "relaxed_positions_A": [[-4.39, 0.0, 7.11], [-2.19, 1.27, 8.82], [-4.39, 2.54, 10.88], [-4.39, 0.0, 12.92], [-2.2, 1.27, 14.64], [-4.39, 2.54, 17.65], [-2.2, 3.8, 19.37], [-2.2, 1.27, 21.41], [-4.39, 2.54, 23.45], [-2.2, 3.8, 25.17], [-2.2, 1.27, 28.18], [-4.39, 2.54, 29.9], [-4.39, 0.04, 31.95], [-2.11, 1.23, 33.99], [-4.4, 2.54, 35.47], [-6.58, -3.8, 7.11], [-4.39, -2.53, 8.82], [-6.59, -1.26, 10.88], [-6.59, -3.8, 12.92], [-4.39, -2.54, 14.64], [-6.59, -1.27, 17.65], [-4.39, 0.0, 19.37], [-4.39, -2.54, 21.41], [-6.59, -1.27, 23.45], [-4.39, 0.0, 25.17], [-4.39, -2.54, 28.18], [0.0, 2.54, 29.9], [-6.56, 3.79, 31.95], [-4.41, -2.43, 33.99], [-0.01, 2.54, 35.94], [-2.19, 3.81, 7.11], [-6.58, 1.27, 8.82], [-2.19, -1.26, 10.88], [-2.2, 3.8, 12.92], [0.0, 5.07, 14.64], [-2.2, -1.27, 17.65], [0.0, 0.0, 19.37], [0.0, 5.07, 21.41], [-2.2, -1.27, 23.45], [0.0, 0.0, 25.17], [-6.59, 1.27, 28.18], [-2.2, -1.27, 29.9], [-2.23, 3.78, 31.95], [-0.09, 5.02, 33.98], [-2.2, -1.26, 35.91], [-1.9, 4.71, 48.89], [-3.15, 3.63, 46.7], [-0.64, 5.8, 44.54], [-1.9, 4.71, 42.4], [-3.15, 3.62, 40.22], [-3.48, 5.25, 38.0], [-5.67, 1.45, 48.89], [-0.33, 4.17, 46.7], [-4.41, 2.54, 44.54], [-5.66, 1.46, 42.39], [-0.32, 4.18, 40.23], [-0.61, 5.8, 38.0], [-0.02, 2.54, 48.89], [-1.27, 1.45, 46.7], [-5.35, -0.18, 44.54], [-0.01, 2.54, 42.39], [-1.28, 1.45, 40.23], [-1.62, 3.11, 38.01], [-2.84, 2.0, 48.89], [-4.09, 0.91, 46.7], [-1.58, 3.08, 44.54], [-2.84, 2.0, 42.39], [-4.1, 0.91, 40.22], [-4.4, 2.54, 37.99], [-3.79, -0.72, 48.89], [-5.04, -1.81, 46.7], [-2.52, 0.37, 44.54], [-3.78, -0.71, 42.39], [-5.03, -1.81, 40.23], [-5.3, -0.15, 38.01], [-4.73, 4.17, 48.89], [-5.98, 3.08, 46.7], [-3.46, 5.26, 44.54], [-4.72, 4.17, 42.39], [-5.97, 3.09, 40.22], [-6.28, -2.94, 38.01], [-0.96, -0.18, 48.89], [-2.21, -1.26, 46.7], [-6.29, -2.89, 44.54], [-0.95, -0.18, 42.4], [-2.21, -1.26, 40.24], [-2.52, 0.4, 38.0]], "largest_force_eV_per_A": 0.022}, "notes_on_the_results": {"warnings": ["Spin–orbit coupling may close or invert Bi₂Te₃'s gap, so its edges may be out by a few tenths of an eV.", "The comparison with measurements had no search of the whole zone, and took every spin–orbit shift from r²SCAN, so it doesn't test how the edges of Bi₂Te₃ are found here."], "why_null": "Values of electron_barrier_eV, hole_barrier_eV and interface_dipole_eV that aren't known to be sound are left out."}, "run_times": ["structure search with the learned potential PET-MAD and D3 (87 atoms): 107 s on 16 vCPUs (AMD EPYC).", "r²SCAN+rVV10 potentials and edges of a bulk crystal in our DFT code (5 atoms): 7 s on 16 vCPUs (AMD EPYC).", "HSE06 band edges of a bulk crystal in our DFT code (5 atoms): 10 s on 16 vCPUs (AMD EPYC).", "r²SCAN+rVV10 relaxation of a slab in our DFT code, 3 runs (42 to 87 atoms): 37 to 450 s each on 16 vCPUs (AMD EPYC).", "r²SCAN+rVV10 single point of a slab in our DFT code, 3 runs (42 to 87 atoms): 89 to 292 s each on 16 vCPUs (AMD EPYC, Intel Xeon).", "HSE06 band edges of Bi₂Te₃, at listed points and over the zone, in our DFT code (5 atoms): 14 s on 16 vCPUs (AMD EPYC).", "HSE06 band edges of Bi₂Te₃ over the zone, without and with spin–orbit coupling, each started from r²SCAN, in our DFT code (5 atoms): 174 s on 16 vCPUs (Intel Xeon)."]}